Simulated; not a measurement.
{"reaction": "Co(tmeda)Cl2 + SiF2 → Co(SiClF2)(tmeda)Cl", "what": "Insertion in the gas: SiF2 inserts into the Co–Cl bond.", "abbreviations": {"tmeda": "tetramethylethylenediamine, C6H16N2"}, "about": "One reaction of two uncharged molecules in the gas. The first is a precursor for atomic layer or chemical vapour deposition, a fragment of one or the product of its earlier exchanges, and the other a co-reactant, etchant, by-product or radical that it may meet. Such reactions run where doses overlap, and are only analogues of those on a surface. The reaction was listed by rule, so the same pair may react faster in another way, and its molecules may never have been made. Each is taken as a monomer, though some, such as BH3 and many of Al's, dimerise. Formulas show which atoms are joined, and no multiple bonds.", "method": {"program": "PySCF 2.15.1, in Gaussian basis sets with density fitting. Elements beyond Kr have scalar-relativistic core potentials, and lighter ones no relativity.", "search": "The learned potential OrbMol-v2 searched each molecule's shapes, conformers and spins. It sought the path from random guesses with the bonds half made, and by drawing the free molecules together, and followed each saddle down on both sides. Isomers of one complex are taken to interconvert freely.", "structures": "The lowest few forms of each molecule and the lowest path's saddles were relaxed in ωB97X-D3(BJ), in def2-TZVP with def2-SVP on C and H. So were that path's intermediates, and the reactants' complex and the deepest one where the potential binds them by over 34 kJ/mol, in one whole spin. That functional also gave the harmonic vibrations (by finite differences), the dipoles, the Mayer bond orders and the Hirshfeld charges, whose free atoms are spherical, spin-restricted Hartree–Fock ones.", "energies": "Single points on those structures in def2-TZVPD, with no counterpoise correction. ωB97M-V is the main method, and each molecule has the spin that is lowest in it. Open shells are unrestricted, and so is a singlet saddle, pair's complex or molecule with a partly filled d shell, where ωB97X-D3(BJ) finds that lower. Those states were tested for stability only in that functional, from which the others start. The d⁰ molecules of Cr, Ru and Os were tested too, unless a doubt says otherwise, but are taken as open shells only where all four functionals prefer that by 8 kJ/mol or more, since exact exchange favours it. Other singlet molecules are restricted and untested. r²SCAN has no exact exchange, and usually puts barriers too low. Spin–orbit coupling is left out, but for the levels of free O, OH and halogen atoms, which are from separate first-order PBE0 runs in our DFT code.", "thermal_terms": "Ideal gases at 1 bar, of rigid rotors with unscaled harmonic vibrations, each in one conformer. The entropy of modes under about 100 cm⁻¹ is damped by Grimme's formula. All the methods share these terms.", "rates": "Transition-state theory from the free reactants over each saddle, with Eckart's tunnelling. That is in series with their meeting, as hard spheres 5 Å across, and with the products' parting, by detailed balance with such a meeting (or for a single product, with its falling apart at kT/h). They're forward rates, in the limit of high pressure, with any complex in a steady state. An error of 10 kJ/mol changes one eightfold at 300 °C. The shared entropies' error can be tenfold too, and isn't in the spread."}, "known_errors": ["Against measurements on small molecules, ωB97M-V missed three of our five marks. Its reaction enthalpies are off by 7 kJ/mol on average (8%) in 27 cases with no transition metal, which passed, and by 20 (24%) in 14 with one, which missed. Its 16 rates of abstraction are off threefold on average, which passed. Its 12 other rates are off twentyfold, and their changes between like cases by 106%, which missed. The worst are its only two of transition metals: Ti(NMe2)4 with NH3 is ten million times too slow, for no known reason, and Fe(CO)4 with H2, which changes spin, 20,000 times too fast. Its 20 activation energies are off by 7 kJ/mol (42%), which missed. In that order CCSD(T), which lacks that Ti case, is off by 6%, 16%, elevenfold, eightfold and 21%. Four more cases have no calculated rate. Nearly all the rates are of silanes and germanes, and none is of Mo, W, Ru, Rh or Ir, nor of an exchange between centres, a silylation, an addition to an oxo or a transfer of O.", "In 47 random cases with a rate, most of them small, a separate search from other random starts gave one over ten times higher in 1 (2%), by 300,000 times, and over ten times lower in 2.", "DFT refines only the potential's lowest saddle for a stage, unless that fails. "], "molecules": {"Co(tmeda)Cl2": {"spin": "quartet", "reacting_bonds": ["Co–Cl 2.21 Å, order 0.85"], "charges_e": ["Co +0.26"], "dipole_D": 8.75, "symmetry_number": 2}, "SiF2": {"spin": "singlet", "dipole_D": 1.09, "symmetry_number": 2}, "Co(SiClF2)(tmeda)Cl": {"spin": "quartet", "other_spins_over_it_kJ_mol": {"doublet": {"ωB97M-V": 42.5, "PW6B95-D3(BJ)": 39.9, "PBE0-D3(BJ)": 51.5, "r²SCAN-D4": 20.1}}, "reacting_bonds": ["Co–Si 2.39 Å, order 0.92", "Si–Cl 2.12 Å, order 0.98"], "charges_e": ["Co +0.19", "Si +0.28"], "dipole_D": 9.7, "symmetry_number": 1}}, "the_parted_bond_in_the_product": "Co–Cl 3.72 Å, order 0.03", "reaction_enthalpy_at_298_K_kJ_mol": {"ωB97M-V": -111.0, "PW6B95-D3(BJ)": -119.8, "PBE0-D3(BJ)": -134.7, "r²SCAN-D4": -146.9, "range": "35.9 kJ/mol, 28% of their mean size", "signs": "agree"}, "of_which_zero_point_kJ_mol": 7.4, "reaction_entropy_at_298_K_J_mol_K": -173.4, "ωB97M-V_reaction_free_energy_at_1_bar_kJ_mol": {"100 °C": -45.6, "200 °C": -27.4, "300 °C": -9.3, "400 °C": 8.7}, "paths": [{"whole_spin": "quartet", "tries": 80, "path": "The lowest found. A lower one may exist.", "stages": [{"no_barrier": "On the potential the free reactants can fall together into the product with no barrier. ωB97X-D3(BJ) single points at 24 places on that approach, from +4 to -150 kJ/mol over those molecules in their lowest spins, show none over 4 kJ/mol, though one between two of them wouldn't show, and that functional and basis tend to bind more than ωB97M-V does."}], "lowest_complexes_found": [{"what": "the reactants' complex", "enthalpy_over_the_free_reactants_at_298_K_kJ_mol": {"ωB97M-V": -55.0, "PW6B95-D3(BJ)": -59.2, "PBE0-D3(BJ)": -63.9, "r²SCAN-D4": -65.3, "range": "10.3 kJ/mol, 17% of their mean size", "signs": "agree"}, "entropy_at_298_K_J_mol_K": -165.8, "parting": ["Co–Cl 2.28 Å, order 0.66"], "forming": ["Co–Si 4.14 Å, order 0.03", "Si–Cl 2.50 Å, order 0.49"], "charge_on_the_first_reactants_atoms_e": 0.26, "spin_on_them": 2.99}]}], "rates": {"no_saddle": "The methods enter only by the reaction's free energy, so their agreement says nothing of the rate's error.", "°C": [100, 200, 300, 400], "log10_rate_constant_cm3_per_molecule_and_s": {"hard spheres": [-9.5, -9.5, -9.4, -9.4]}, "ωB97M-V_log10_chance_per_collision": [0.0, 0.0, 0.0, 0.0], "ωB97M-V_limited_at_300_°C_by": "the reactants' meeting, so this is only a ceiling, and the need to line up can make the real rate far lower"}, "doubts": ["A single product has to lose its energy in collisions, so at a reactor's low pressure the rate can be far lower, or the product may fall apart in another way."], "run_times": ["search over shapes, conformers and spins, with the learned potential OrbMol-v2, 2 runs (27 to 30 atoms): 89 to 182 s each on 16 vCPUs (AMD EPYC).", "ωB97X-D3(BJ) relaxations and vibrations, and single points in four functionals, in PySCF (27 atoms): 9,839 s on 16 vCPUs (AMD EPYC).", "search over shapes, conformers and spins, with the learned potential OrbMol-v2 (3 atoms): 10 s on 4 vCPUs (AMD EPYC).", "ωB97X-D3(BJ) relaxations and vibrations, and single points in four functionals, in PySCF (3 atoms): 40 s on 4 vCPUs (AMD EPYC).", "ωB97X-D3(BJ) relaxations and vibrations, and single points in four functionals, in PySCF (30 atoms): 18,357 s on 32 vCPUs (AMD EPYC).", "search for a reaction's path, with the learned potential OrbMol-v2 (30 atoms): 1,867 s on 16 vCPUs (AMD EPYC).", "ωB97X-D3(BJ) single points along a path, in PySCF (30 atoms): 5,245 s on 32 vCPUs (AMD EPYC).", "ωB97X-D3(BJ) relaxation of a complex, its vibrations, and single points in four functionals, in PySCF (30 atoms): 9,821 s on 32 vCPUs (AMD EPYC)."]}